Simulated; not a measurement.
{"material": "amorphous Sb₁₂Si₇Se₇₀.₅S₁₀.₅", "family": "chalcogenide glasses", "design": {"Ge": 0, "As": 0, "Sb": 12, "Si": 7, "Ga": 0, "chalcogens": {"Se": 87, "S": 13}}, "nominal_atomic_percent": {"Sb": 12, "Si": 7, "Se": 70.47, "S": 10.53}, "method": "One small cell of this glass. Two learned potentials were used, both NEPs fitted to r²SCAN-D3. The second is the first, fitted further with 1,739 structures of Sb with S, Se or Te. The second quenched this cell from the melt, at the density of its own larger glasses. The first's quench, which is also among the runs, only gave the glass's own record its density. r²SCAN-D3 in the DFT code relaxed the atoms without spin, with the volume held, and HSE06 was run on the result. A gap lies between a cell's highest filled and lowest empty levels at Γ. The gap without tail states leaves about four orbitals per hundred atoms out of each band. The formation energy is from the elements' crystals, with no correction. The quench is many orders of magnitude faster than any real melt's, and the glass has no hydrogen or pores, so a deposited film may be denser or lighter. This composition may crystallise or unmix when it is really melted. The potentials' structures are approximate, which can leave the gaps a little too narrow, and the second's haven't been compared with measurements. No glass with Sb and without Ge was compared with measurements.", "check_against_measurements": "None of these values has been checked against measurements.", "atoms_in_the_cell": {"S": 9, "Sb": 10, "Se": 57, "Si": 5}, "shows_crystalline_order": false, "formation_energy_ev_per_atom": -0.097, "r2scan_gap_ev": null, "r2scan_gap_without_tail_states_ev": 1.72, "hse06_gap_ev": null, "hse06_gap_without_tail_states_ev": 2.243, "relaxation": {"converged": true, "largest_force_left_ev_per_angstrom": 0.031}, "structure_from_the_learned_potential": {"cubic_cell_side_angstrom": 13.638, "positions_angstrom": {"S": [[11.929, 2.298, 4.819], [8.885, 8.206, 6.597], [4.639, 0.437, 8.189], [6.6, 12.242, 3.382], [7.495, 7.821, 2.666], [4.509, 7.072, 8.068], [8.993, 0.677, 2.611], [8.935, 11.57, 6.275], [7.093, 7.779, 12.903]], "Sb": [[5.963, 4.229, 3.094], [6.437, 7.959, 9.331], [2.154, 9.676, 10.135], [7.213, 1.432, 12.882], [11.855, 13.431, 4.803], [6.446, 1.876, 9.006], [1.295, 3.33, 2.425], [4.454, 1.183, 5.897], [13.176, 6.788, 8.39], [12.159, 11.185, 9.268]], "Se": [[4.785, 3.224, 10.496], [0.091, 2.998, 5.813], [3.516, 4.565, 4.577], [11.557, 1.378, 9.933], [3.097, 3.65, 0.51], [9.98, 10.786, 3.083], [4.618, 11.41, 12.402], [5.359, 1.805, 2.36], [10.005, 10.672, 13.071], [12.02, 6.153, 6.149], [2.599, 0.866, 12.411], [5.373, 7.289, 11.626], [2.093, 10.574, 2.622], [1.202, 7.224, 0.789], [11.393, 11.117, 1.21], [0.264, 4.357, 9.044], [5.622, 10.431, 9.387], [9.729, 3.932, 2.745], [10.786, 6.678, 9.438], [12.787, 6.889, 13.382], [4.387, 5.388, 1.336], [8.022, 4.22, 1.197], [3.878, 3.599, 6.659], [4.044, 10.269, 3.898], [3.882, 8.063, 4.7], [4.024, 13.205, 0.157], [9.36, 7.424, 1.474], [13.09, 2.11, 0.966], [12.72, 8.544, 3.397], [9.857, 3.064, 7.343], [6.057, 8.468, 1.134], [10.509, 6.171, 3.041], [10.197, 13.259, 6.883], [7.046, 1.614, 5.539], [8.544, 4.957, 6.824], [7.982, 11.713, 0.077], [9.737, 2.137, 12.972], [10.841, 0.381, 11.929], [0.439, 10.321, 4.234], [2.059, 0.892, 2.996], [1.217, 4.837, 11.135], [9.686, 10.354, 9.564], [13.259, 9.316, 10.726], [13.007, 4.69, 12.597], [0.362, 12.967, 6.208], [1.864, 12.261, 9.692], [12.121, 9.887, 6.985], [0.671, 6.903, 3.061], [7.093, 0.049, 10.685], [0.157, 0.049, 1.901], [5.355, 10.516, 7.026], [2.95, 9.876, 12.841], [9.917, 3.064, 9.69], [0.675, 1.33, 7.387], [1.824, 9.461, 7.338], [0.987, 12.978, 11.758], [6.476, 3.803, 12.022]], "Si": [[8.429, 12.236, 2.269], [3.907, 8.754, 6.903], [7.012, 0.703, 3.475], [10.105, 6.569, 7.288], [9.866, 9.959, 7.331]]}}, "structure_relaxed_by_dft": {"cubic_cell_side_angstrom": 13.638, "positions_angstrom": {"S": [[11.753, 2.071, 5.197], [8.501, 8.267, 6.723], [4.36, 0.673, 8.337], [6.468, 11.934, 2.957], [7.383, 7.23, 2.921], [4.2, 7.348, 8.682], [8.92, 0.405, 2.606], [8.723, 11.511, 5.921], [7.262, 7.421, 13.001]], "Sb": [[6.529, 3.932, 2.772], [6.053, 8.44, 9.912], [1.714, 9.908, 10.523], [7.594, 1.719, 12.377], [11.839, 13.295, 4.63], [6.31, 2.147, 8.707], [1.938, 3.31, 2.528], [4.165, 0.773, 5.927], [12.797, 7.214, 8.648], [11.842, 11.402, 9.174]], "Se": [[5.23, 3.684, 10.511], [0.207, 2.67, 5.565], [3.971, 4.37, 4.158], [12.023, 1.768, 9.755], [3.305, 3.919, 0.396], [10.029, 10.596, 2.692], [4.22, 10.492, 13.228], [5.568, 1.642, 1.962], [10.022, 10.74, 12.791], [11.673, 6.259, 6.468], [3.933, 0.437, 11.889], [5.257, 7.184, 12.072], [2.192, 10.455, 2.84], [13.582, 7.723, 0.06], [11.362, 11.43, 0.92], [0.35, 4.86, 8.914], [4.897, 10.753, 10.187], [10.325, 3.486, 2.091], [10.366, 7.024, 9.707], [11.776, 6.361, 13.201], [4.945, 5.35, 1.244], [8.513, 4.133, 0.814], [3.559, 3.307, 6.204], [3.7, 10.698, 4.616], [4.258, 8.489, 5.251], [4.509, 12.778, 0.128], [9.688, 7.125, 2.972], [13.558, 2.118, 0.912], [13.274, 7.887, 3.826], [9.558, 3.203, 7.798], [7.042, 8.586, 1.235], [10.157, 5.08, 3.876], [9.978, 13.241, 6.497], [6.775, 1.119, 5.462], [8.149, 5.033, 7.414], [7.95, 11.802, 13.393], [10.184, 1.511, 12.934], [11.065, 0.136, 11.317], [0.005, 10.269, 3.627], [2.684, 0.78, 2.62], [1.021, 5.015, 11.146], [9.309, 10.771, 9.41], [12.727, 9.684, 10.932], [12.809, 4.346, 12.422], [0.432, 12.762, 5.873], [1.618, 12.404, 9.669], [11.803, 9.896, 6.995], [0.929, 7.034, 2.103], [7.526, 0.384, 10.18], [0.453, 0.166, 2.053], [5.308, 10.682, 7.801], [1.875, 10.435, 13.229], [10.697, 3.612, 9.905], [0.714, 1.052, 7.188], [1.613, 9.682, 7.64], [1.622, 0.186, 11.537], [7.413, 4.114, 11.28]], "Si": [[8.379, 12.057, 2.009], [3.743, 9.018, 7.433], [6.897, 0.378, 3.332], [9.732, 6.695, 7.565], [9.552, 10.042, 7.276]]}}, "notes_on_the_results": {"why_null": "Values of r2scan_gap_ev and hse06_gap_ev that aren't known to be sound are left out."}, "run_times": ["the first learned potential's quench at 0.5 K/ps in LAMMPS, 4 melts to a run, 4 runs (399 to 400 atoms): 6,161 to 6,963 s each on 4 vCPUs (AMD EPYC).", "the second learned potential's quench at 0.5 K/ps in LAMMPS, 16 melts to a run: 4,741 s on 16 vCPUs (AMD EPYC).", "the second learned potential's quench of small cells in LAMMPS, 6 cells to a run: 138 s on 8 vCPUs (Intel Xeon).", "r²SCAN-D3 relaxation of the atoms in the DFT code, 6 cells to a run: 1,174 s on 16 vCPUs (Intel Xeon).", "HSE06 single point, 6 cells to a run: 482 s on 16 vCPUs (Intel Xeon).", "r²SCAN-D3 single point, 6 cells to a run: 66 s on 16 vCPUs (Intel Xeon)."]}